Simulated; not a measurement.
{"series": "The Σ75 (7-51)[11-2] symmetric tilt boundary in CsCl type crystals", "what_changes": "the crystal", "about": "These values are gathered from the members' own records, and the series may have further members that aren't given here. A pair of members is compared in the methods that have both. The methods disagree on it if two put it in opposite orders, each by more than any stated margin, and it's otherwise too close to tell if one is within that margin. Signs are counted likewise. A percentage is null where the mean size is within the margin. Agreement between methods doesn't show that they're right.", "quantities": [{"quantity": "the boundary's energy, in J/m²", "methods_and_checks": [{"for": ["CoAl"], "about": "DFT at 0 K in the DFT code, on the lowest form that a search with potentials found, but for any that was set aside. The boundary has the crystal's own composition. The parted faces keep the boundary's repeat, with no larger reconstruction, and may keep part of the boundary. A larger repeat or a further search may find a weaker cut. Our energies of conducting compounds' boundaries have no lab check, as we found no usable measurement."}, {"for": ["IrAl", "NiAl", "RhAl", "RuAl"], "about": "DFT at 0 K in the DFT code, on the lowest form that a search with potentials found, but for any that was set aside. r²SCAN relaxed it, and PBEsol and RPBE are single points, scaled to their own bulk volumes. The boundary has the crystal's own composition. The parted faces keep the boundary's repeat, with no larger reconstruction, and may keep part of the boundary. A larger repeat or a further search may find a weaker cut. Our energies of conducting compounds' boundaries have no lab check, as we found no usable measurement."}], "members": [{"member": "CoAl"}, {"member": "IrAl", "r²SCAN": 1.594, "PBEsol": 1.55, "RPBE": 1.352}, {"member": "NiAl", "note": "On average its cut runs about 2 Å to one side of the boundary's plane, so one face may keep most or all of the boundary. The grains are distorted even in their middles (an atom's neighbours lie up to 0.17 Å from their places), so the two boundaries interact. ", "r²SCAN": 1.335, "PBEsol": 1.245, "RPBE": 1.094}, {"member": "RhAl", "r²SCAN": 1.647, "PBEsol": 1.609, "RPBE": 1.396}, {"member": "RuAl", "note": "The grains are distorted even in their middles (an atom's neighbours lie up to 0.14 Å from their places), so the two boundaries interact. ", "r²SCAN": 1.726, "PBEsol": 1.726, "RPBE": 1.537}]}, {"quantity": "the work of separation, in J/m²", "methods_and_checks": [{"for": ["CoAl"], "about": "DFT at 0 K in the DFT code, on the lowest form that a search with potentials found, but for any that was set aside. The boundary has the crystal's own composition. The parted faces keep the boundary's repeat, with no larger reconstruction, and may keep part of the boundary. A larger repeat or a further search may find a weaker cut. Our energies of conducting compounds' boundaries have no lab check, as we found no usable measurement."}, {"for": ["IrAl", "NiAl", "RhAl", "RuAl"], "about": "DFT at 0 K in the DFT code, on the lowest form that a search with potentials found, but for any that was set aside. r²SCAN relaxed it, and PBEsol and RPBE are single points, scaled to their own bulk volumes. The boundary has the crystal's own composition. The parted faces keep the boundary's repeat, with no larger reconstruction, and may keep part of the boundary. A larger repeat or a further search may find a weaker cut. Our energies of conducting compounds' boundaries have no lab check, as we found no usable measurement."}], "members": [{"member": "CoAl"}, {"member": "IrAl", "r²SCAN": 2.97, "PBEsol": 3.16, "RPBE": 2.42}, {"member": "NiAl", "note": "On average its cut runs about 2 Å to one side of the boundary's plane, so one face may keep most or all of the boundary. The grains are distorted even in their middles (an atom's neighbours lie up to 0.17 Å from their places), so the two boundaries interact. ", "r²SCAN": 2.93, "PBEsol": 3.1, "RPBE": 2.37}, {"member": "RhAl", "r²SCAN": 2.78, "PBEsol": 2.98, "RPBE": 2.24}, {"member": "RuAl", "note": "The grains are distorted even in their middles (an atom's neighbours lie up to 0.14 Å from their places), so the two boundaries interact. ", "r²SCAN": 3.55, "PBEsol": 3.82, "RPBE": 3.0}]}, {"quantity": "the excess volume, in Å³/Å²", "methods_and_checks": [{"for": ["CoAl"], "about": "DFT at 0 K in the DFT code, on the lowest form that a search with potentials found, but for any that was set aside. The boundary has the crystal's own composition. The parted faces keep the boundary's repeat, with no larger reconstruction, and may keep part of the boundary. A larger repeat or a further search may find a weaker cut. Our energies of conducting compounds' boundaries have no lab check, as we found no usable measurement."}, {"for": ["IrAl", "NiAl", "RhAl", "RuAl"], "about": "DFT at 0 K in the DFT code, on the lowest form that a search with potentials found, but for any that was set aside. r²SCAN relaxed it, and PBEsol and RPBE are single points, scaled to their own bulk volumes. The boundary has the crystal's own composition. The parted faces keep the boundary's repeat, with no larger reconstruction, and may keep part of the boundary. A larger repeat or a further search may find a weaker cut. Our energies of conducting compounds' boundaries have no lab check, as we found no usable measurement."}], "members": [{"member": "CoAl"}, {"member": "IrAl", "r²SCAN": 0.48}, {"member": "NiAl", "note": "On average its cut runs about 2 Å to one side of the boundary's plane, so one face may keep most or all of the boundary. The grains are distorted even in their middles (an atom's neighbours lie up to 0.17 Å from their places), so the two boundaries interact. ", "r²SCAN": 0.32}, {"member": "RhAl", "r²SCAN": 0.42}, {"member": "RuAl", "note": "The grains are distorted even in their middles (an atom's neighbours lie up to 0.14 Å from their places), so the two boundaries interact. ", "r²SCAN": 0.32}]}]}